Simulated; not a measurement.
{"series": "Thermal ALD from Ru(EtCp)2 and NH3", "what_changes": "the film or its face", "about": "These values are gathered from the members' own records, and the series may have further members that aren't given here. A pair of members is compared in the methods that have both. The methods disagree on it if two put it in opposite orders, each by more than any stated margin, and it's otherwise too close to tell if one is within that margin. Signs are counted likewise. A percentage is null where the mean size is within the margin. Agreement between methods doesn't show that they're right.", "quantities": [{"quantity": "the lowest temperature at which the film grows, limited or not, in K", "methods_and_checks": ["Our own mean-field simulations of thermal ALD on one face of the film, every 25 °C from 50 to 650 °C, with rate constants from plane-wave DFT: rev-vdW-DF2's structures and vibrations, and each functional's single points. Doses are 10 Pa of the precursor for 2 s and 100 Pa of each co-reactant for 10 s. optB88-vdW is close kin to rev-vdW-DF2, and RPBE has no dispersion, which can give a molecule a false barrier to landing. The model has only the film's own surface and buries free carbon only where a quantity says so, so it can miss the decomposition that ends a real window. It assumes that by-products never return, so that an uphill cycle can run, that a dose of Si or B limits itself, and that just one layer of a compound film can react in a cycle, and mixes freely. It also assumes that H and a co-reactant's own species don't crowd the precursor's, though in DFT's layers they do. Many windows rest on that, so a note gives rev-vdW-DF2's value with shared crowding where it differs. Each cycle has its own list of steps, whose choice can change a carbon-bearing precursor's growth hundreds of times, and decide whether there is any. A full layer can jam, since a step's products need their whole size in it, which can give a false lack of growth. Growth can be very sensitive to those sizes: making one residue 7% smaller cut one cycle's a hundredfold, and giving fragments that differ only in H their own sizes, in place of one, moved some onsets by over 200 K, in several functionals alike. Growth counts as the film's where it's near its composition, the precursor doesn't go on depositing with its residues, and no one foreign solid stays favoured, with over one atom a nm² of its foreign elements on the face, through all the doses (in unlimited growth, the precursor's) of the last cycle, or of most of the last ones where they swing. One usually is after some dose, so a real film may be impure. Growth doesn't count as self-limited where a longer dose of the precursor, or of a co-reactant with Al or Zn, was found to raise the deposit steeply, to several layers. All four functionals put every checked deposition from a halide, a carbonyl or RuO4 too far uphill, by about half of its enthalpy's mean size, so a lack of growth, or etching, may be false even where they agree. This model missed our pass mark against published processes (70% of each outcome right, and temperatures within 50 K, better than guessing their median and 75% in order). So did an earlier version, whose cases guided its changes. It ran at its own doses, on flat faces, and is fitted to no case, but wasn't built blind to any. Growth counted, self-limited or not, at any temperature that the paper tried, unless one foreign solid stayed favoured. The figures are rev-vdW-DF2's. Its new cases are too few for a pass. Of 6 processes that grew the metal, it grew it in 3, but all of those are just old cases with one more dose. In 6 that grew an oxide or a nitride, it grew no metal, but nothing else either. For 7 precursors, its temperatures of decomposition were a mean 219 K from the published ones (42% of the absolute temperature; +162 K with its sign), or 120 K (23%; +40 K) if their carbon can become graphite, against 85 K for guessing their median. Many of the published ones are only upper bounds, and one is disputed. On the old cases, which are no test of the changes, it grew the metal in 19 of the 24 that did (RPBE in 4, and rev-vdW-DF2 in 2 if every adsorbate crowds every other), and wrongly in 3 of the 11 that didn't. It was off by 78 K (16%; +58 K) in 18 lowest reported temperatures of growth, against 47 K for guessing, and by 267 K (50%; +255 K) in 8 of decomposition, or 126 K (24%; +37 K) with graphite, against 86 K. Temperatures outside 50 to 650 °C count as those ends, and without graphite 9 of the 15 precursors didn't decompose below 650 °C. Most of the processes that grew the metal burn the ligands of Ru, Rh or Ir, and none confirms the model's growth from a chloride, or of a silicide or an aluminide. The model also missed our pass mark on published processes for Co, Cu, Ni, Pt, W and four nitrides, with no silicide or aluminide among them. They were listed beforehand, but the model was then changed after runs on closely related cycles, and a few weren't calculated. In rev-vdW-DF2 it grew the metal in 13 of 15 that did (7 if every adsorbate crowds every other, and 4 in RPBE), though two of those were only a Cu precursor's own decomposition. The count stayed at 13 until more of nitrogen's steps were added, which made it 14, but that came after these results had been seen, so the gain is no test. It grew the metal in just 2 of 12 more that had been set aside as poorer tests. It grew a conducting nitride in 2 of 10 that did, and only from 450 °C. Of 28 that gave an oxide, another nitride or nothing, it wrongly grew the conductor in 11 (4 with that crowding), and nothing in 14. With O₂ or O₃ as the only co-reactant, all 12 processes of Co, Cu, Ni and W really gave oxides, but it gave the metal in 7. It was off by a mean 122 K (23% of the absolute temperature; +89 K with its sign) in 11 lowest reported temperatures of growth, most of all on the nitrides, against 79 K for guessing their median. In 11 temperatures of decomposition, many only bounds and none on Cu or Ni, it was off by 264 K (51%; +264 K), or 135 K (26%; +84 K) with graphite, against 66 K. Those figures count as 650 °C the 2 that didn't grow below that, and the 7 that didn't decompose (1 with graphite)."], "members": [{"member": "Ru(0001)", "note": "None up to 923 K in RPBE. With shared crowding, 773 K. The cycles already deposit from 648 K in rev-vdW-DF2 (solid C), 698 K in r²SCAN+rVV10 (solid C) and 623 K in optB88-vdW (solid C), and only the favouring of that solid keeps this from counting. How much of it would form wasn't calculated. The precursor's carbon has no sink in the model's main runs, so any that stays shuts the face, and limits the growth by assumption. A lack of deposition by the precursor alone, or a window's upper end, is therefore no sign that it's stable. In the other limit, if its carbon can also become graphite with no barrier, which may be too easy, the precursor alone first goes on depositing at 250 °C in rev-vdW-DF2. Only bare C atoms and chains become graphite, so any other fragments can jam the face, and delay that by over 100 K.", "rev-vdW-DF2": 698.0, "r²SCAN+rVV10": 748.0, "optB88-vdW": 673.0}, {"member": "Ru(10-11)", "note": "None up to 923 K in RPBE. The cycles already deposit from 623 K in rev-vdW-DF2 (solid C) and 648 K in r²SCAN+rVV10 (solid C), and only the favouring of that solid keeps this from counting. How much of it would form wasn't calculated. At 400 °C rev-vdW-DF2 favours solid C after Ru(EtCp)2, by 0.47 eV an atom. The model keeps such atoms on top, for another dose to remove, so a real film may be less pure, or that solid. The precursor's carbon has no sink in the model's main runs, so any that stays shuts the face, and limits the growth by assumption. A lack of deposition by the precursor alone, or a window's upper end, is therefore no sign that it's stable. In the other limit, if its carbon can also become graphite with no barrier, which may be too easy, the precursor alone first goes on depositing at 325 °C in rev-vdW-DF2. Only bare C atoms and chains become graphite, so any other fragments can jam the face, and delay that by over 100 K.", "rev-vdW-DF2": 673.0, "r²SCAN+rVV10": 698.0, "optB88-vdW": 823.0}, {"member": "Ru(10-15)", "note": "With shared crowding, 898 K. The cycles already deposit from 748 K in rev-vdW-DF2 (solid C) and 723 K in optB88-vdW (solid C), and only the favouring of that solid keeps this from counting. How much of it would form wasn't calculated. In the model all sites are alike, and each fragment and top has the best place that was found, so on this face every site can act as the step's edge, and the terraces have no paths of their own. As the precursor lands, a ligand already lets go of much of its hold on the metal, so its binding includes that, and its first barriers aren't those of the whole molecule. Whether a search finds such a form is partly chance, and can make similar precursors' binding differ by over 2 eV. The precursor's carbon has no sink in the model's main runs, so any that stays shuts the face, and limits the growth by assumption. A lack of deposition by the precursor alone, or a window's upper end, is therefore no sign that it's stable. In the other limit, if its carbon can also become graphite with no barrier, which may be too easy, the precursor alone first goes on depositing at 300 °C in rev-vdW-DF2. Only bare C atoms and chains become graphite, so any other fragments can jam the face, and delay that by over 100 K.", "rev-vdW-DF2": 773.0, "r²SCAN+rVV10": 773.0, "optB88-vdW": 748.0, "RPBE": 773.0}], "agreement": {"margin": 25.0, "all methods but RPBE": {"on_each_member's_sign": {"agree": 3, "disagree": 0}, "on_each_pair's_order": {"agree": 0, "disagree": 2, "too_close_to_tell": 1}}, "all methods": {"on_each_member's_sign": {"agree": 3, "disagree": 0}, "on_each_pair's_order": {"agree": 0, "disagree": 2, "too_close_to_tell": 1}}, "r²SCAN+rVV10 against rev-vdW-DF2": {"on_each_member's_sign": {"agree": 3, "disagree": 0}, "on_each_pair's_order": {"agree": 1, "disagree": 0, "too_close_to_tell": 2}, "mean_difference": 25.0, "mean_absolute_difference_as_percent_of_the_mean_size": 3.5, "mean_absolute_difference_in_changes_between_members_as_percent_of_their_mean_size": 50.0}, "optB88-vdW against rev-vdW-DF2": {"on_each_member's_sign": {"agree": 3, "disagree": 0}, "on_each_pair's_order": {"agree": 1, "disagree": 1, "too_close_to_tell": 1}, "mean_difference": 33.3, "mean_absolute_difference_as_percent_of_the_mean_size": 9.3, "mean_absolute_difference_in_changes_between_members_as_percent_of_their_mean_size": 175.0}}}, {"quantity": "the lowest temperature at which one dose of the precursor by itself leaves a C atom a nm² in broken ligands, in K", "methods_and_checks": ["Our own mean-field simulations of thermal ALD on one face of the film, every 25 °C from 50 to 650 °C, with rate constants from plane-wave DFT: rev-vdW-DF2's structures and vibrations, and each functional's single points. Doses are 10 Pa of the precursor for 2 s and 100 Pa of each co-reactant for 10 s. optB88-vdW is close kin to rev-vdW-DF2, and RPBE has no dispersion, which can give a molecule a false barrier to landing. The model has only the film's own surface and buries free carbon only where a quantity says so, so it can miss the decomposition that ends a real window. It assumes that by-products never return, so that an uphill cycle can run, that a dose of Si or B limits itself, and that just one layer of a compound film can react in a cycle, and mixes freely. It also assumes that H and a co-reactant's own species don't crowd the precursor's, though in DFT's layers they do. Many windows rest on that, so a note gives rev-vdW-DF2's value with shared crowding where it differs. Each cycle has its own list of steps, whose choice can change a carbon-bearing precursor's growth hundreds of times, and decide whether there is any. A full layer can jam, since a step's products need their whole size in it, which can give a false lack of growth. Growth can be very sensitive to those sizes: making one residue 7% smaller cut one cycle's a hundredfold, and giving fragments that differ only in H their own sizes, in place of one, moved some onsets by over 200 K, in several functionals alike. Growth counts as the film's where it's near its composition, the precursor doesn't go on depositing with its residues, and no one foreign solid stays favoured, with over one atom a nm² of its foreign elements on the face, through all the doses (in unlimited growth, the precursor's) of the last cycle, or of most of the last ones where they swing. One usually is after some dose, so a real film may be impure. Growth doesn't count as self-limited where a longer dose of the precursor, or of a co-reactant with Al or Zn, was found to raise the deposit steeply, to several layers. All four functionals put every checked deposition from a halide, a carbonyl or RuO4 too far uphill, by about half of its enthalpy's mean size, so a lack of growth, or etching, may be false even where they agree. This model missed our pass mark against published processes (70% of each outcome right, and temperatures within 50 K, better than guessing their median and 75% in order). So did an earlier version, whose cases guided its changes. It ran at its own doses, on flat faces, and is fitted to no case, but wasn't built blind to any. Growth counted, self-limited or not, at any temperature that the paper tried, unless one foreign solid stayed favoured. The figures are rev-vdW-DF2's. Its new cases are too few for a pass. Of 6 processes that grew the metal, it grew it in 3, but all of those are just old cases with one more dose. In 6 that grew an oxide or a nitride, it grew no metal, but nothing else either. For 7 precursors, its temperatures of decomposition were a mean 219 K from the published ones (42% of the absolute temperature; +162 K with its sign), or 120 K (23%; +40 K) if their carbon can become graphite, against 85 K for guessing their median. Many of the published ones are only upper bounds, and one is disputed. On the old cases, which are no test of the changes, it grew the metal in 19 of the 24 that did (RPBE in 4, and rev-vdW-DF2 in 2 if every adsorbate crowds every other), and wrongly in 3 of the 11 that didn't. It was off by 78 K (16%; +58 K) in 18 lowest reported temperatures of growth, against 47 K for guessing, and by 267 K (50%; +255 K) in 8 of decomposition, or 126 K (24%; +37 K) with graphite, against 86 K. Temperatures outside 50 to 650 °C count as those ends, and without graphite 9 of the 15 precursors didn't decompose below 650 °C. Most of the processes that grew the metal burn the ligands of Ru, Rh or Ir, and none confirms the model's growth from a chloride, or of a silicide or an aluminide. The model also missed our pass mark on published processes for Co, Cu, Ni, Pt, W and four nitrides, with no silicide or aluminide among them. They were listed beforehand, but the model was then changed after runs on closely related cycles, and a few weren't calculated. In rev-vdW-DF2 it grew the metal in 13 of 15 that did (7 if every adsorbate crowds every other, and 4 in RPBE), though two of those were only a Cu precursor's own decomposition. The count stayed at 13 until more of nitrogen's steps were added, which made it 14, but that came after these results had been seen, so the gain is no test. It grew the metal in just 2 of 12 more that had been set aside as poorer tests. It grew a conducting nitride in 2 of 10 that did, and only from 450 °C. Of 28 that gave an oxide, another nitride or nothing, it wrongly grew the conductor in 11 (4 with that crowding), and nothing in 14. With O₂ or O₃ as the only co-reactant, all 12 processes of Co, Cu, Ni and W really gave oxides, but it gave the metal in 7. It was off by a mean 122 K (23% of the absolute temperature; +89 K with its sign) in 11 lowest reported temperatures of growth, most of all on the nitrides, against 79 K for guessing their median. In 11 temperatures of decomposition, many only bounds and none on Cu or Ni, it was off by 264 K (51%; +264 K), or 135 K (26%; +84 K) with graphite, against 66 K. Those figures count as 650 °C the 2 that didn't grow below that, and the 7 that didn't decompose (1 with graphite)."], "members": [{"member": "Ru(0001)", "note": "None up to 923 K in RPBE. Perhaps lower in rev-vdW-DF2, r²SCAN+rVV10 and optB88-vdW. The precursor's carbon has no sink in the model's main runs, so any that stays shuts the face, and limits the growth by assumption. A lack of deposition by the precursor alone, or a window's upper end, is therefore no sign that it's stable. In the other limit, if its carbon can also become graphite with no barrier, which may be too easy, the precursor alone first goes on depositing at 250 °C in rev-vdW-DF2. Only bare C atoms and chains become graphite, so any other fragments can jam the face, and delay that by over 100 K.", "rev-vdW-DF2": 323.0, "r²SCAN+rVV10": 323.0, "optB88-vdW": 323.0}, {"member": "Ru(10-11)", "note": "None up to 923 K in RPBE. Perhaps lower in rev-vdW-DF2, r²SCAN+rVV10 and optB88-vdW. The precursor's carbon has no sink in the model's main runs, so any that stays shuts the face, and limits the growth by assumption. A lack of deposition by the precursor alone, or a window's upper end, is therefore no sign that it's stable. In the other limit, if its carbon can also become graphite with no barrier, which may be too easy, the precursor alone first goes on depositing at 325 °C in rev-vdW-DF2. Only bare C atoms and chains become graphite, so any other fragments can jam the face, and delay that by over 100 K.", "rev-vdW-DF2": 323.0, "r²SCAN+rVV10": 323.0, "optB88-vdW": 323.0}, {"member": "Ru(10-15)", "note": "Perhaps lower in rev-vdW-DF2, r²SCAN+rVV10 and optB88-vdW. In the model all sites are alike, and each fragment and top has the best place that was found, so on this face every site can act as the step's edge, and the terraces have no paths of their own. As the precursor lands, a ligand already lets go of much of its hold on the metal, so its binding includes that, and its first barriers aren't those of the whole molecule. Whether a search finds such a form is partly chance, and can make similar precursors' binding differ by over 2 eV. The precursor's carbon has no sink in the model's main runs, so any that stays shuts the face, and limits the growth by assumption. A lack of deposition by the precursor alone, or a window's upper end, is therefore no sign that it's stable. In the other limit, if its carbon can also become graphite with no barrier, which may be too easy, the precursor alone first goes on depositing at 300 °C in rev-vdW-DF2. Only bare C atoms and chains become graphite, so any other fragments can jam the face, and delay that by over 100 K.", "rev-vdW-DF2": 323.0, "r²SCAN+rVV10": 323.0, "optB88-vdW": 323.0, "RPBE": 548.0}], "agreement": {"margin": 25.0, "all methods but RPBE": {"on_each_member's_sign": {"agree": 3, "disagree": 0}, "on_each_pair's_order": {"agree": 0, "disagree": 0, "too_close_to_tell": 3}}, "all methods": {"on_each_member's_sign": {"agree": 3, "disagree": 0}, "on_each_pair's_order": {"agree": 0, "disagree": 0, "too_close_to_tell": 3}}, "r²SCAN+rVV10 against rev-vdW-DF2": {"on_each_member's_sign": {"agree": 3, "disagree": 0}, "on_each_pair's_order": {"agree": 0, "disagree": 0, "too_close_to_tell": 3}, "mean_difference": 0.0, "mean_absolute_difference_as_percent_of_the_mean_size": 0.0, "mean_absolute_difference_in_changes_between_members_as_percent_of_their_mean_size": null}, "optB88-vdW against rev-vdW-DF2": {"on_each_member's_sign": {"agree": 3, "disagree": 0}, "on_each_pair's_order": {"agree": 0, "disagree": 0, "too_close_to_tell": 3}, "mean_difference": 0.0, "mean_absolute_difference_as_percent_of_the_mean_size": 0.0, "mean_absolute_difference_in_changes_between_members_as_percent_of_their_mean_size": null}}}, {"quantity": "the lowest temperature at which the precursor by itself goes on depositing if its carbon can also become graphite with no barrier, in K", "methods_and_checks": ["Our own mean-field simulations of thermal ALD on one face of the film, every 25 °C from 50 to 650 °C, with rate constants from plane-wave DFT: rev-vdW-DF2's structures and vibrations, and each functional's single points. Doses are 10 Pa of the precursor for 2 s and 100 Pa of each co-reactant for 10 s. optB88-vdW is close kin to rev-vdW-DF2, and RPBE has no dispersion, which can give a molecule a false barrier to landing. The model has only the film's own surface and buries free carbon only where a quantity says so, so it can miss the decomposition that ends a real window. It assumes that by-products never return, so that an uphill cycle can run, that a dose of Si or B limits itself, and that just one layer of a compound film can react in a cycle, and mixes freely. It also assumes that H and a co-reactant's own species don't crowd the precursor's, though in DFT's layers they do. Many windows rest on that, so a note gives rev-vdW-DF2's value with shared crowding where it differs. Each cycle has its own list of steps, whose choice can change a carbon-bearing precursor's growth hundreds of times, and decide whether there is any. A full layer can jam, since a step's products need their whole size in it, which can give a false lack of growth. Growth can be very sensitive to those sizes: making one residue 7% smaller cut one cycle's a hundredfold, and giving fragments that differ only in H their own sizes, in place of one, moved some onsets by over 200 K, in several functionals alike. Growth counts as the film's where it's near its composition, the precursor doesn't go on depositing with its residues, and no one foreign solid stays favoured, with over one atom a nm² of its foreign elements on the face, through all the doses (in unlimited growth, the precursor's) of the last cycle, or of most of the last ones where they swing. One usually is after some dose, so a real film may be impure. Growth doesn't count as self-limited where a longer dose of the precursor, or of a co-reactant with Al or Zn, was found to raise the deposit steeply, to several layers. All four functionals put every checked deposition from a halide, a carbonyl or RuO4 too far uphill, by about half of its enthalpy's mean size, so a lack of growth, or etching, may be false even where they agree. This model missed our pass mark against published processes (70% of each outcome right, and temperatures within 50 K, better than guessing their median and 75% in order). So did an earlier version, whose cases guided its changes. It ran at its own doses, on flat faces, and is fitted to no case, but wasn't built blind to any. Growth counted, self-limited or not, at any temperature that the paper tried, unless one foreign solid stayed favoured. The figures are rev-vdW-DF2's. Its new cases are too few for a pass. Of 6 processes that grew the metal, it grew it in 3, but all of those are just old cases with one more dose. In 6 that grew an oxide or a nitride, it grew no metal, but nothing else either. For 7 precursors, its temperatures of decomposition were a mean 219 K from the published ones (42% of the absolute temperature; +162 K with its sign), or 120 K (23%; +40 K) if their carbon can become graphite, against 85 K for guessing their median. Many of the published ones are only upper bounds, and one is disputed. On the old cases, which are no test of the changes, it grew the metal in 19 of the 24 that did (RPBE in 4, and rev-vdW-DF2 in 2 if every adsorbate crowds every other), and wrongly in 3 of the 11 that didn't. It was off by 78 K (16%; +58 K) in 18 lowest reported temperatures of growth, against 47 K for guessing, and by 267 K (50%; +255 K) in 8 of decomposition, or 126 K (24%; +37 K) with graphite, against 86 K. Temperatures outside 50 to 650 °C count as those ends, and without graphite 9 of the 15 precursors didn't decompose below 650 °C. Most of the processes that grew the metal burn the ligands of Ru, Rh or Ir, and none confirms the model's growth from a chloride, or of a silicide or an aluminide. The model also missed our pass mark on published processes for Co, Cu, Ni, Pt, W and four nitrides, with no silicide or aluminide among them. They were listed beforehand, but the model was then changed after runs on closely related cycles, and a few weren't calculated. In rev-vdW-DF2 it grew the metal in 13 of 15 that did (7 if every adsorbate crowds every other, and 4 in RPBE), though two of those were only a Cu precursor's own decomposition. The count stayed at 13 until more of nitrogen's steps were added, which made it 14, but that came after these results had been seen, so the gain is no test. It grew the metal in just 2 of 12 more that had been set aside as poorer tests. It grew a conducting nitride in 2 of 10 that did, and only from 450 °C. Of 28 that gave an oxide, another nitride or nothing, it wrongly grew the conductor in 11 (4 with that crowding), and nothing in 14. With O₂ or O₃ as the only co-reactant, all 12 processes of Co, Cu, Ni and W really gave oxides, but it gave the metal in 7. It was off by a mean 122 K (23% of the absolute temperature; +89 K with its sign) in 11 lowest reported temperatures of growth, most of all on the nitrides, against 79 K for guessing their median. In 11 temperatures of decomposition, many only bounds and none on Cu or Ni, it was off by 264 K (51%; +264 K), or 135 K (26%; +84 K) with graphite, against 66 K. Those figures count as 650 °C the 2 that didn't grow below that, and the 7 that didn't decompose (1 with graphite)."], "members": [{"member": "Ru(0001)", "note": "No temperature can be given in RPBE. With shared crowding, 548 K. The precursor's carbon has no sink in the model's main runs, so any that stays shuts the face, and limits the growth by assumption. A lack of deposition by the precursor alone, or a window's upper end, is therefore no sign that it's stable. In the other limit, if its carbon can also become graphite with no barrier, which may be too easy, the precursor alone first goes on depositing at 250 °C in rev-vdW-DF2. Only bare C atoms and chains become graphite, so any other fragments can jam the face, and delay that by over 100 K.", "rev-vdW-DF2": 523.0, "r²SCAN+rVV10": 523.0, "optB88-vdW": 523.0}, {"member": "Ru(10-11)", "note": "No temperature can be given in RPBE. The precursor's carbon has no sink in the model's main runs, so any that stays shuts the face, and limits the growth by assumption. A lack of deposition by the precursor alone, or a window's upper end, is therefore no sign that it's stable. In the other limit, if its carbon can also become graphite with no barrier, which may be too easy, the precursor alone first goes on depositing at 325 °C in rev-vdW-DF2. Only bare C atoms and chains become graphite, so any other fragments can jam the face, and delay that by over 100 K.", "rev-vdW-DF2": 598.0, "r²SCAN+rVV10": 623.0, "optB88-vdW": 573.0}, {"member": "Ru(10-15)", "note": "In the model all sites are alike, and each fragment and top has the best place that was found, so on this face every site can act as the step's edge, and the terraces have no paths of their own. As the precursor lands, a ligand already lets go of much of its hold on the metal, so its binding includes that, and its first barriers aren't those of the whole molecule. Whether a search finds such a form is partly chance, and can make similar precursors' binding differ by over 2 eV. The precursor's carbon has no sink in the model's main runs, so any that stays shuts the face, and limits the growth by assumption. A lack of deposition by the precursor alone, or a window's upper end, is therefore no sign that it's stable. In the other limit, if its carbon can also become graphite with no barrier, which may be too easy, the precursor alone first goes on depositing at 300 °C in rev-vdW-DF2. Only bare C atoms and chains become graphite, so any other fragments can jam the face, and delay that by over 100 K.", "rev-vdW-DF2": 573.0, "r²SCAN+rVV10": 623.0, "optB88-vdW": 573.0, "RPBE": 773.0}], "agreement": {"margin": 25.0, "all methods but RPBE": {"on_each_member's_sign": {"agree": 3, "disagree": 0}, "on_each_pair's_order": {"agree": 2, "disagree": 0, "too_close_to_tell": 1}}, "all methods": {"on_each_member's_sign": {"agree": 3, "disagree": 0}, "on_each_pair's_order": {"agree": 2, "disagree": 0, "too_close_to_tell": 1}}, "r²SCAN+rVV10 against rev-vdW-DF2": {"on_each_member's_sign": {"agree": 3, "disagree": 0}, "on_each_pair's_order": {"agree": 2, "disagree": 0, "too_close_to_tell": 1}, "mean_difference": 25.0, "mean_absolute_difference_as_percent_of_the_mean_size": 4.4, "mean_absolute_difference_in_changes_between_members_as_percent_of_their_mean_size": 66.7}, "optB88-vdW against rev-vdW-DF2": {"on_each_member's_sign": {"agree": 3, "disagree": 0}, "on_each_pair's_order": {"agree": 2, "disagree": 0, "too_close_to_tell": 1}, "mean_difference": -8.33, "mean_absolute_difference_as_percent_of_the_mean_size": 1.5, "mean_absolute_difference_in_changes_between_members_as_percent_of_their_mean_size": 33.3}}}, {"quantity": "the width of the film's window of self-limited growth up to 400 °C, in K (25 for each temperature in it)", "methods_and_checks": ["Our own mean-field simulations of thermal ALD on one face of the film, every 25 °C from 50 to 650 °C, with rate constants from plane-wave DFT: rev-vdW-DF2's structures and vibrations, and each functional's single points. Doses are 10 Pa of the precursor for 2 s and 100 Pa of each co-reactant for 10 s. optB88-vdW is close kin to rev-vdW-DF2, and RPBE has no dispersion, which can give a molecule a false barrier to landing. The model has only the film's own surface and buries free carbon only where a quantity says so, so it can miss the decomposition that ends a real window. It assumes that by-products never return, so that an uphill cycle can run, that a dose of Si or B limits itself, and that just one layer of a compound film can react in a cycle, and mixes freely. It also assumes that H and a co-reactant's own species don't crowd the precursor's, though in DFT's layers they do. Many windows rest on that, so a note gives rev-vdW-DF2's value with shared crowding where it differs. Each cycle has its own list of steps, whose choice can change a carbon-bearing precursor's growth hundreds of times, and decide whether there is any. A full layer can jam, since a step's products need their whole size in it, which can give a false lack of growth. Growth can be very sensitive to those sizes: making one residue 7% smaller cut one cycle's a hundredfold, and giving fragments that differ only in H their own sizes, in place of one, moved some onsets by over 200 K, in several functionals alike. Growth counts as the film's where it's near its composition, the precursor doesn't go on depositing with its residues, and no one foreign solid stays favoured, with over one atom a nm² of its foreign elements on the face, through all the doses (in unlimited growth, the precursor's) of the last cycle, or of most of the last ones where they swing. One usually is after some dose, so a real film may be impure. Growth doesn't count as self-limited where a longer dose of the precursor, or of a co-reactant with Al or Zn, was found to raise the deposit steeply, to several layers. All four functionals put every checked deposition from a halide, a carbonyl or RuO4 too far uphill, by about half of its enthalpy's mean size, so a lack of growth, or etching, may be false even where they agree. This model missed our pass mark against published processes (70% of each outcome right, and temperatures within 50 K, better than guessing their median and 75% in order). So did an earlier version, whose cases guided its changes. It ran at its own doses, on flat faces, and is fitted to no case, but wasn't built blind to any. Growth counted, self-limited or not, at any temperature that the paper tried, unless one foreign solid stayed favoured. The figures are rev-vdW-DF2's. Its new cases are too few for a pass. Of 6 processes that grew the metal, it grew it in 3, but all of those are just old cases with one more dose. In 6 that grew an oxide or a nitride, it grew no metal, but nothing else either. For 7 precursors, its temperatures of decomposition were a mean 219 K from the published ones (42% of the absolute temperature; +162 K with its sign), or 120 K (23%; +40 K) if their carbon can become graphite, against 85 K for guessing their median. Many of the published ones are only upper bounds, and one is disputed. On the old cases, which are no test of the changes, it grew the metal in 19 of the 24 that did (RPBE in 4, and rev-vdW-DF2 in 2 if every adsorbate crowds every other), and wrongly in 3 of the 11 that didn't. It was off by 78 K (16%; +58 K) in 18 lowest reported temperatures of growth, against 47 K for guessing, and by 267 K (50%; +255 K) in 8 of decomposition, or 126 K (24%; +37 K) with graphite, against 86 K. Temperatures outside 50 to 650 °C count as those ends, and without graphite 9 of the 15 precursors didn't decompose below 650 °C. Most of the processes that grew the metal burn the ligands of Ru, Rh or Ir, and none confirms the model's growth from a chloride, or of a silicide or an aluminide. The model also missed our pass mark on published processes for Co, Cu, Ni, Pt, W and four nitrides, with no silicide or aluminide among them. They were listed beforehand, but the model was then changed after runs on closely related cycles, and a few weren't calculated. In rev-vdW-DF2 it grew the metal in 13 of 15 that did (7 if every adsorbate crowds every other, and 4 in RPBE), though two of those were only a Cu precursor's own decomposition. The count stayed at 13 until more of nitrogen's steps were added, which made it 14, but that came after these results had been seen, so the gain is no test. It grew the metal in just 2 of 12 more that had been set aside as poorer tests. It grew a conducting nitride in 2 of 10 that did, and only from 450 °C. Of 28 that gave an oxide, another nitride or nothing, it wrongly grew the conductor in 11 (4 with that crowding), and nothing in 14. With O₂ or O₃ as the only co-reactant, all 12 processes of Co, Cu, Ni and W really gave oxides, but it gave the metal in 7. It was off by a mean 122 K (23% of the absolute temperature; +89 K with its sign) in 11 lowest reported temperatures of growth, most of all on the nitrides, against 79 K for guessing their median. In 11 temperatures of decomposition, many only bounds and none on Cu or Ni, it was off by 264 K (51%; +264 K), or 135 K (26%; +84 K) with graphite, against 66 K. Those figures count as 650 °C the 2 that didn't grow below that, and the 7 that didn't decompose (1 with graphite)."], "members": [{"member": "Ru(0001)", "note": "The precursor's carbon has no sink in the model's main runs, so any that stays shuts the face, and limits the growth by assumption. A lack of deposition by the precursor alone, or a window's upper end, is therefore no sign that it's stable. In the other limit, if its carbon can also become graphite with no barrier, which may be too easy, the precursor alone first goes on depositing at 250 °C in rev-vdW-DF2. Only bare C atoms and chains become graphite, so any other fragments can jam the face, and delay that by over 100 K.", "rev-vdW-DF2": 0.0, "r²SCAN+rVV10": 0.0, "optB88-vdW": 25.0, "RPBE": 0.0}, {"member": "Ru(10-11)", "note": "The precursor's own deposition leaves 0 K of rev-vdW-DF2's window if its carbon can also become graphite with no barrier. At 400 °C rev-vdW-DF2 favours solid C after Ru(EtCp)2, by 0.47 eV an atom. The model keeps such atoms on top, for another dose to remove, so a real film may be less pure, or that solid. The precursor's carbon has no sink in the model's main runs, so any that stays shuts the face, and limits the growth by assumption. A lack of deposition by the precursor alone, or a window's upper end, is therefore no sign that it's stable. In the other limit, if its carbon can also become graphite with no barrier, which may be too easy, the precursor alone first goes on depositing at 325 °C in rev-vdW-DF2. Only bare C atoms and chains become graphite, so any other fragments can jam the face, and delay that by over 100 K.", "rev-vdW-DF2": 25.0, "r²SCAN+rVV10": 0.0, "optB88-vdW": 0.0, "RPBE": 0.0}, {"member": "Ru(10-15)", "note": "In the model all sites are alike, and each fragment and top has the best place that was found, so on this face every site can act as the step's edge, and the terraces have no paths of their own. As the precursor lands, a ligand already lets go of much of its hold on the metal, so its binding includes that, and its first barriers aren't those of the whole molecule. Whether a search finds such a form is partly chance, and can make similar precursors' binding differ by over 2 eV. The precursor's carbon has no sink in the model's main runs, so any that stays shuts the face, and limits the growth by assumption. A lack of deposition by the precursor alone, or a window's upper end, is therefore no sign that it's stable. In the other limit, if its carbon can also become graphite with no barrier, which may be too easy, the precursor alone first goes on depositing at 300 °C in rev-vdW-DF2. Only bare C atoms and chains become graphite, so any other fragments can jam the face, and delay that by over 100 K.", "rev-vdW-DF2": 0.0, "r²SCAN+rVV10": 0.0, "optB88-vdW": 0.0, "RPBE": 0.0}], "agreement": {"margin": 25.0, "all methods but RPBE": {"on_each_member's_sign": {"agree": 0, "disagree": 0, "too_close_to_tell": 3}, "on_each_pair's_order": {"agree": 0, "disagree": 0, "too_close_to_tell": 3}}, "all methods": {"on_each_member's_sign": {"agree": 0, "disagree": 0, "too_close_to_tell": 3}, "on_each_pair's_order": {"agree": 0, "disagree": 0, "too_close_to_tell": 3}}, "r²SCAN+rVV10 against rev-vdW-DF2": {"on_each_member's_sign": {"agree": 0, "disagree": 0, "too_close_to_tell": 3}, "on_each_pair's_order": {"agree": 0, "disagree": 0, "too_close_to_tell": 3}, "mean_difference": -8.33, "mean_absolute_difference_as_percent_of_the_mean_size": null, "mean_absolute_difference_in_changes_between_members_as_percent_of_their_mean_size": null}, "optB88-vdW against rev-vdW-DF2": {"on_each_member's_sign": {"agree": 0, "disagree": 0, "too_close_to_tell": 3}, "on_each_pair's_order": {"agree": 0, "disagree": 0, "too_close_to_tell": 3}, "mean_difference": 0.0, "mean_absolute_difference_as_percent_of_the_mean_size": null, "mean_absolute_difference_in_changes_between_members_as_percent_of_their_mean_size": null}, "RPBE against rev-vdW-DF2": {"on_each_member's_sign": {"agree": 0, "disagree": 0, "too_close_to_tell": 3}, "on_each_pair's_order": {"agree": 0, "disagree": 0, "too_close_to_tell": 3}, "mean_difference": -8.33, "mean_absolute_difference_as_percent_of_the_mean_size": null, "mean_absolute_difference_in_changes_between_members_as_percent_of_their_mean_size": null}}}]}